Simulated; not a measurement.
{"series": "Single impacts of Ar at 35 eV on Si₀.₅Ge₀.₅(100), along the normal, aimed at a point 0.1 Å from the highest atom", "what_changes": "the surface's ending or coverage, and with it the atoms at the aim", "about": "These values are gathered from the members' own records, and the series may have further members that aren't given here. A pair of members is compared in the methods that have both. The methods disagree on it if two put it in opposite orders, each by more than any stated margin, and it's otherwise too close to tell if one is within that margin. Signs are counted likewise. A percentage is null where the mean size is within the margin. Agreement between methods doesn't show that they're right.", "quantities": [{"quantity": "the share of its energy that the projectile takes away, in %", "methods_and_checks": ["Each value is from one trajectory of a neutral atom into a slab at rest, by Born–Oppenheimer dynamics in VASP in the functional that is named. It hasn't been checked against measurements. The periodic cells are small, which can change what leaves and the damage. Such cells were tested against much larger ones with Ar, on a learned potential. Where either cell lost an atom off its top, both lost as many in about 70%. The counts of broken bonds differed by 28% of their mean. Bonds are judged by distance."], "members": [{"member": "Si₀.₅Ge₀.₅(100)-(2×1), with one Cl on each dimer atom", "note": "In r²SCAN: The Ar is reflected, and keeps 1.54 eV (4.4% of its energy). Nothing else leaves within 534 fs. Once relaxed, atoms of the slab that have moved by over 1 Å: 1 Ge, 1 Si and 4 Cl (the deepest began 4.1 Å beneath the host's top), of which 2 took a like atom's place. The furthest move is 4.06 Å. Bonds between its remaining atoms that are broken: 2 Ge–Si, 2 Ge–Ge, 2 Ge–Cl, 1 Si–Si and 1 Si–Cl. New ones: 5 Ge–Si, 3 Ge–Ge, 2 Si–Si, 2 Si–Cl and 1 Ge–Cl (2.05 to 2.86 Å). Its own record lists a doubt.", "r²SCAN": 4.4}, {"member": "bare Si₀.₅Ge₀.₅(100), with buckled dimers (p(2×2))", "note": "In r²SCAN: The Ar is reflected, and keeps 2.79 eV (8.0% of its energy). Nothing else leaves within 486 fs. The impact reaches the slab's back, so the slab wasn't relaxed. Its own record lists a doubt.", "r²SCAN": 8.0}]}, {"quantity": "the projectile's greatest depth beneath the top layer of Si and Ge atoms, in Å", "methods_and_checks": ["Each value is from one trajectory of a neutral atom into a slab at rest, by Born–Oppenheimer dynamics in VASP in the functional that is named. It hasn't been checked against measurements. That layer's height is the one above which the slab at rest has about one such atom per 30 Å²."], "members": [{"member": "Si₀.₅Ge₀.₅(100)-(2×1), with one Cl on each dimer atom", "note": "Its highest Si, which is bonded to 3 Ge and 1 Cl, lies 0.0 Å above that layer, and its highest atom of any kind 2.1 Å. Its own record lists a doubt.", "r²SCAN": -3.09}, {"member": "bare Si₀.₅Ge₀.₅(100), with buckled dimers (p(2×2))", "note": "Its highest Ge, which is bonded to 2 Ge and 1 Si, lies 0.9 Å above that layer, and its highest atom of any kind 0.9 Å. Its own record lists a doubt."}]}, {"quantity": "the greatest kinetic energy of any of the slab's atoms, in eV", "methods_and_checks": ["Each value is from one trajectory of a neutral atom into a slab at rest, by Born–Oppenheimer dynamics in VASP in the functional that is named. It hasn't been checked against measurements."], "members": [{"member": "Si₀.₅Ge₀.₅(100)-(2×1), with one Cl on each dimer atom", "note": "Its own record lists a doubt.", "r²SCAN": 19.85}, {"member": "bare Si₀.₅Ge₀.₅(100), with buckled dimers (p(2×2))", "note": "Its own record lists a doubt.", "r²SCAN": 29.65}]}, {"quantity": "the potential energy at the step with the greatest force on the projectile, in eV", "methods_and_checks": ["Single points in VASP on structures from one r²SCAN trajectory for each member, counted from the slab at rest and the projectile far away. All the methods share those structures, and what an impact leaves is partly chance, so their agreement doesn't make a jump between members a trend. No such energy has been checked against a measurement."], "members": [{"member": "Si₀.₅Ge₀.₅(100)-(2×1), with one Cl on each dimer atom", "note": "Its own record lists a doubt.", "r²SCAN": 18.79, "r²SCAN+rVV10": 18.68, "PBEsol": 17.88, "RPBE": 18.88}, {"member": "bare Si₀.₅Ge₀.₅(100), with buckled dimers (p(2×2))", "note": "Its own record lists a doubt.", "r²SCAN": 22.23, "r²SCAN+rVV10": 22.09, "PBEsol": 21.43, "RPBE": 22.67}], "agreement": {"margin": 0.2, "all methods": {"on_each_member's_sign": {"agree": 2, "disagree": 0}, "on_each_pair's_order": {"agree": 1, "disagree": 0}}, "r²SCAN+rVV10 against r²SCAN": {"on_each_member's_sign": {"agree": 2, "disagree": 0}, "on_each_pair's_order": {"agree": 1, "disagree": 0}, "mean_difference": -0.125, "mean_absolute_difference_as_percent_of_the_mean_size": 0.6, "mean_absolute_difference_in_changes_between_members_as_percent_of_their_mean_size": 0.9}, "PBEsol against r²SCAN": {"on_each_member's_sign": {"agree": 2, "disagree": 0}, "on_each_pair's_order": {"agree": 1, "disagree": 0}, "mean_difference": -0.855, "mean_absolute_difference_as_percent_of_the_mean_size": 4.2, "mean_absolute_difference_in_changes_between_members_as_percent_of_their_mean_size": 3.2}, "RPBE against r²SCAN": {"on_each_member's_sign": {"agree": 2, "disagree": 0}, "on_each_pair's_order": {"agree": 1, "disagree": 0}, "mean_difference": 0.265, "mean_absolute_difference_as_percent_of_the_mean_size": 1.3, "mean_absolute_difference_in_changes_between_members_as_percent_of_their_mean_size": 10.2}}}]}